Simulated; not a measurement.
{"series": "added HX (6.2 per nm², or 12 for each (1×1) cell of the unreconstructed face), on bare bixbyite Y₂O₃(111)", "what_changes": "the halogen X", "about": "These values are gathered from the members' own records, and the series may have further members that aren't given here. A pair of members is compared in the methods that have both. The methods disagree on it if two put it in opposite orders, each by more than any stated margin, and it's otherwise too close to tell if one is within that margin. Signs are counted likewise. A percentage is null where the mean size is within the margin. Agreement between methods doesn't show that they're right.", "quantities": [{"quantity": "the mean energy of HX(g) → HX(surface, split or whole), in eV", "methods_and_checks": ["r²SCAN+rVV10, on the lowest structures that a search on learned potentials and DFT's relaxations found. A mean or a change counts from the starting surface. RPBE, rev-vdW-DF2 and HSE06 are single points on the r²SCAN+rVV10 structures and lattice, and of those only rev-vdW-DF2 has dispersion. The cell keeps the untreated lattice, so a modified layer can be strained. Energies have no zero-point, thermal or spin–orbit terms, and none is a barrier. These values haven't been checked against measurements."], "members": [{"member": "F", "note": "Back bonds broken in the cell: 3. Added atoms that lie beneath a neighbour, other than H on N, O or a halogen: 3. Still whole: 0 of the 12 HF. New bonds among the surface's own atoms: 2 Y–O. Formed, and still on the surface: 1 H₂O (1 bonded to an atom of the surface).", "r²SCAN+rVV10": -2.41, "RPBE": -1.69, "rev-vdW-DF2": -2.15, "HSE06": -2.1}, {"member": "Cl", "note": "Back bonds broken in the cell: 12. Added atoms that lie beneath a neighbour, other than H on N, O or a halogen: 2. Atoms other than H, N, O, S and halogens that lie over 1.2 Å from the starting places that they best match: 1 Y (up to 3.0 Å; 1 lifted by over 1.5 Å, and at most 2.7). Still whole: 0 of the 12 HCl. New bonds among the surface's own atoms: 9 Y–O. Formed, and still on the surface: 2 H₂O (2 bonded to an atom of the surface).", "r²SCAN+rVV10": -2.22, "RPBE": -1.44, "rev-vdW-DF2": -1.97, "HSE06": -1.93}, {"member": "Br", "note": "Back bonds broken in the cell: 12. Added atoms that lie beneath a neighbour, other than H on N, O or a halogen: 3. Atoms other than H, N, O, S and halogens that lie over 1.2 Å from the starting places that they best match: 1 Y (up to 3.2 Å; 1 lifted by over 1.5 Å, and at most 2.8). Still whole: 0 of the 12 HBr. New bonds among the surface's own atoms: 9 Y–O. Formed, and still on the surface: 2 H₂O (2 bonded to an atom of the surface).", "r²SCAN+rVV10": -2.26, "RPBE": -1.4, "rev-vdW-DF2": -1.97, "HSE06": -1.94}], "agreement": {"margin": 0.03, "all methods": {"on_each_member's_sign": {"agree": 3, "disagree": 0}, "on_each_pair's_order": {"agree": 2, "disagree": 1}}, "RPBE against r²SCAN+rVV10": {"on_each_member's_sign": {"agree": 3, "disagree": 0}, "on_each_pair's_order": {"agree": 2, "disagree": 1}, "mean_difference": 0.787, "mean_absolute_difference_as_percent_of_the_mean_size": 34.3, "mean_absolute_difference_in_changes_between_members_as_percent_of_their_mean_size": 73.7}, "rev-vdW-DF2 against r²SCAN+rVV10": {"on_each_member's_sign": {"agree": 3, "disagree": 0}, "on_each_pair's_order": {"agree": 2, "disagree": 0, "too_close_to_tell": 1}, "mean_difference": 0.267, "mean_absolute_difference_as_percent_of_the_mean_size": 11.6, "mean_absolute_difference_in_changes_between_members_as_percent_of_their_mean_size": 21.1}, "HSE06 against r²SCAN+rVV10": {"on_each_member's_sign": {"agree": 3, "disagree": 0}, "on_each_pair's_order": {"agree": 2, "disagree": 0, "too_close_to_tell": 1}, "mean_difference": 0.307, "mean_absolute_difference_as_percent_of_the_mean_size": 13.4, "mean_absolute_difference_in_changes_between_members_as_percent_of_their_mean_size": 15.8}}}, {"quantity": "the rise of the vacuum level over the slab's inside, in eV", "methods_and_checks": ["r²SCAN+rVV10, on the lowest structures that a search on learned potentials and DFT's relaxations found. A mean or a change counts from the starting surface. RPBE, rev-vdW-DF2 and HSE06 are single points on the r²SCAN+rVV10 structures and lattice, and of those only rev-vdW-DF2 has dispersion. The cell keeps the untreated lattice, so a modified layer can be strained. Energies have no zero-point, thermal or spin–orbit terms, and none is a barrier. These values haven't been checked against measurements. A rebuilt layer's shift of levels depends on the structure that its search ended in, which all the methods share. In 76 such layers a second search moved it by a mean 22% (0.24 eV) in r²SCAN+rVV10, and by up to 2 eV, with a change of sign. It moved 78 plain overlayers' shifts by a mean 4%, and seven of those by 0.05 to 0.5 eV."], "members": [{"member": "F", "r²SCAN+rVV10": -1.18, "RPBE": -1.06, "rev-vdW-DF2": -1.17, "HSE06": -1.21}, {"member": "Cl", "r²SCAN+rVV10": 0.8, "RPBE": 0.86, "rev-vdW-DF2": 0.71, "HSE06": 0.82}, {"member": "Br", "r²SCAN+rVV10": 1.07, "RPBE": 1.09, "rev-vdW-DF2": 0.94, "HSE06": 1.08}], "agreement": {"margin": 0.03, "all methods": {"on_each_member's_sign": {"agree": 3, "disagree": 0}, "on_each_pair's_order": {"agree": 3, "disagree": 0}}, "RPBE against r²SCAN+rVV10": {"on_each_member's_sign": {"agree": 3, "disagree": 0}, "on_each_pair's_order": {"agree": 3, "disagree": 0}, "mean_difference": 0.0667, "mean_absolute_difference_as_percent_of_the_mean_size": 6.6, "mean_absolute_difference_in_changes_between_members_as_percent_of_their_mean_size": 4.4}, "rev-vdW-DF2 against r²SCAN+rVV10": {"on_each_member's_sign": {"agree": 3, "disagree": 0}, "on_each_pair's_order": {"agree": 3, "disagree": 0}, "mean_difference": -0.07, "mean_absolute_difference_as_percent_of_the_mean_size": 7.5, "mean_absolute_difference_in_changes_between_members_as_percent_of_their_mean_size": 6.2}, "HSE06 against r²SCAN+rVV10": {"on_each_member's_sign": {"agree": 3, "disagree": 0}, "on_each_pair's_order": {"agree": 3, "disagree": 0}, "mean_difference": 0.0, "mean_absolute_difference_as_percent_of_the_mean_size": 2.0, "mean_absolute_difference_in_changes_between_members_as_percent_of_their_mean_size": 2.2}}}, {"quantity": "the energy to take off YX₃(g), in eV", "methods_and_checks": ["r²SCAN+rVV10. Each value is one local removal from the lowest structure that a search found, with ligands from within 5 Å. What stays behind was only relaxed, so a value is an upper bound, and can jump by several eV between members with the atom that was within reach and how well its hole heals. All the methods share those structures, so their agreement doesn't make such a jump a trend in etching. None has been checked against a measurement. RPBE, rev-vdW-DF2 and HSE06 are single points on the r²SCAN+rVV10 structures and lattice, and of those only rev-vdW-DF2 has dispersion. The cell keeps the untreated lattice, so a modified layer can be strained. Energies have no zero-point, thermal or spin–orbit terms, and none is a barrier."], "members": [{"member": "F", "note": "Bonds cut: 6 Y–O and 6 Y–F. It had 1 of its 3 ligands, and took 2 from other atoms.", "r²SCAN+rVV10": 7.04, "RPBE": 4.04, "rev-vdW-DF2": 6.16, "HSE06": 5.73}, {"member": "Cl", "note": "Bonds cut: 3 Y–O and 4 Y–Cl. It had 3 of its 3 ligands already.", "r²SCAN+rVV10": 4.07, "RPBE": 2.23, "rev-vdW-DF2": 3.67, "HSE06": 3.04}, {"member": "Br", "note": "Bonds cut: 3 Y–O and 5 Y–Br. It had 3 of its 3 ligands already. With the rest in its lowest known form it would be 3.16 eV in r²SCAN+rVV10.", "r²SCAN+rVV10": 3.86, "RPBE": 2.03, "rev-vdW-DF2": 3.5, "HSE06": 2.85}], "agreement": {"margin": 0.03, "all methods": {"on_each_member's_sign": {"agree": 3, "disagree": 0}, "on_each_pair's_order": {"agree": 3, "disagree": 0}}, "RPBE against r²SCAN+rVV10": {"on_each_member's_sign": {"agree": 3, "disagree": 0}, "on_each_pair's_order": {"agree": 3, "disagree": 0}, "mean_difference": -2.22, "mean_absolute_difference_as_percent_of_the_mean_size": 44.6, "mean_absolute_difference_in_changes_between_members_as_percent_of_their_mean_size": 36.8}, "rev-vdW-DF2 against r²SCAN+rVV10": {"on_each_member's_sign": {"agree": 3, "disagree": 0}, "on_each_pair's_order": {"agree": 3, "disagree": 0}, "mean_difference": -0.547, "mean_absolute_difference_as_percent_of_the_mean_size": 11.0, "mean_absolute_difference_in_changes_between_members_as_percent_of_their_mean_size": 16.4}, "HSE06 against r²SCAN+rVV10": {"on_each_member's_sign": {"agree": 3, "disagree": 0}, "on_each_pair's_order": {"agree": 3, "disagree": 0}, "mean_difference": -1.12, "mean_absolute_difference_as_percent_of_the_mean_size": 22.4, "mean_absolute_difference_in_changes_between_members_as_percent_of_their_mean_size": 9.4}}}, {"quantity": "the energy to take off H₂O(g), in eV", "methods_and_checks": ["r²SCAN+rVV10. Each value is one local removal from the lowest structure that a search found, with ligands from within 5 Å. What stays behind was only relaxed, so a value is an upper bound, and can jump by several eV between members with the atom that was within reach and how well its hole heals. All the methods share those structures, so their agreement doesn't make such a jump a trend in etching. None has been checked against a measurement. RPBE, rev-vdW-DF2 and HSE06 are single points on the r²SCAN+rVV10 structures and lattice, and of those only rev-vdW-DF2 has dispersion. The cell keeps the untreated lattice, so a modified layer can be strained. Energies have no zero-point, thermal or spin–orbit terms, and none is a barrier."], "members": [{"member": "F", "note": "Bonds cut: 1 Y–O. It had 2 of its 2 ligands already.", "r²SCAN+rVV10": 0.83, "RPBE": 0.37, "rev-vdW-DF2": 0.73, "HSE06": 0.63}, {"member": "Cl", "note": "Bonds cut: 1 Y–O. It had 2 of its 2 ligands already.", "r²SCAN+rVV10": 0.77, "RPBE": 0.22, "rev-vdW-DF2": 0.65, "HSE06": 0.5}, {"member": "Br", "note": "Bonds cut: 1 Y–O. It had 2 of its 2 ligands already.", "r²SCAN+rVV10": 0.82, "RPBE": 0.29, "rev-vdW-DF2": 0.71, "HSE06": 0.56}], "agreement": {"margin": 0.03, "all methods": {"on_each_member's_sign": {"agree": 3, "disagree": 0}, "on_each_pair's_order": {"agree": 2, "disagree": 0, "too_close_to_tell": 1}}, "RPBE against r²SCAN+rVV10": {"on_each_member's_sign": {"agree": 3, "disagree": 0}, "on_each_pair's_order": {"agree": 2, "disagree": 0, "too_close_to_tell": 1}, "mean_difference": -0.513, "mean_absolute_difference_as_percent_of_the_mean_size": 63.6, "mean_absolute_difference_in_changes_between_members_as_percent_of_their_mean_size": 150.0}, "rev-vdW-DF2 against r²SCAN+rVV10": {"on_each_member's_sign": {"agree": 3, "disagree": 0}, "on_each_pair's_order": {"agree": 2, "disagree": 0, "too_close_to_tell": 1}, "mean_difference": -0.11, "mean_absolute_difference_as_percent_of_the_mean_size": 13.6, "mean_absolute_difference_in_changes_between_members_as_percent_of_their_mean_size": 33.3}, "HSE06 against r²SCAN+rVV10": {"on_each_member's_sign": {"agree": 3, "disagree": 0}, "on_each_pair's_order": {"agree": 2, "disagree": 0, "too_close_to_tell": 1}, "mean_difference": -0.243, "mean_absolute_difference_as_percent_of_the_mean_size": 30.2, "mean_absolute_difference_in_changes_between_members_as_percent_of_their_mean_size": 116.7}}}]}